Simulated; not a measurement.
{"formula": "Sr5H(PO4)3", "space_group": "P6_3/m", "property": "effective masses", "method": {"name": "r²SCAN without spin–orbit coupling or phonons, as the bare bands' conductivity masses, averaged over each edge's carriers at 300 K", "program": "The DFT code and BoltzTraP2 26.3.1", "known_error": "We have no test on bands as narrow as its holes', whose masses depend strongly on the functional, and whose real carriers often hop as small polarons, while in our tests the electrons' masses of 12 semiconductors were 8% off HSE06's."}, "notes": ["A carrier's mass is the harmonic mean over directions.", "The distance to the next band is the least at one k-point, among the states within 0.1 eV of the edge.", "The remaining notes are on the crystal's structure and ground state.", "The gap in r²SCAN is typically 20 to 30% too narrow, by our tests."], "values": {"electron_mass_mₑ": 1.8, "electron_masses_by_direction_mₑ": {"in the ab plane": 12, "along c": 0.65}, "electron_density_of_states_mass_mₑ": 2.8, "effective_density_of_conduction_states_at_300_K_per_cm3": 1.1e+20, "conduction_bottom_at": "Γ", "distance_to_the_next_conduction_band_eV": 0.54, "hole_mass_mₑ": 4.1, "hole_masses_by_direction_mₑ": {"in the ab plane": 13, "along c": 1.7}, "hole_density_of_states_mass_mₑ": 5.8, "effective_density_of_valence_states_at_300_K_per_cm3": 3.5e+20, "valence_top_at": "K", "distance_to_the_next_valence_band_eV": 0.38}, "structure": {"cell": {"a": 9.733, "c": 7.292}, "sites": [["Sr", "4f", "1/3", "2/3", 0.0001], ["Sr", "6h", 0.255, 0.0142, 0.25], ["H", "2a", 0, 0, 0.25], ["P", "6h", 0.0324, 0.6321, 0.25], ["O", "6h", 0.1197, 0.5361, 0.25], ["O", "6h", 0.4802, 0.3312, 0.25], ["O", "12i", 0.0849, 0.7396, 0.0787]], "relaxed_in": "r²SCAN", "starting_structure": "a guess, made by putting other elements into another crystal's structure, and relaxing or resizing it with learned potentials"}, "ground_state": {"method": "r²SCAN", "program": "dft", "energy_above_hull_meV_per_atom": 0, "magnetic_order": "none"}, "run_times": {"this_property": ["r²SCAN single point with band energies, 5 runs (42 atoms, 36 k-points): from 26 s (bands at 20 k-points) to 78 s (bands at 320 k-points) on 16 vCPUs (Intel Xeon), summing to 4.7 min.", "BoltzTraP2, band interpolation and Boltzmann transport (42 atoms, 3 bands, 360 irreducible k-points): 4 s on 4 vCPUs (AMD EPYC).", "Together these used 76 vCPU-minutes."]}}